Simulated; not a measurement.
{"material": "I4/mmm Na₂HgO₂(001) on I4/mmm Ba₂HfS₄(001)", "family": "junctions of semiconductors and insulators", "design": {"substrate": "Ba2HfS4", "film": "Na2HgO2", "fit": 1}, "method": "One abrupt interface between two stoichiometric slabs in vacuum, at 0 K, with the film strained to the substrate. Indices are on the axes of each space group's standard setting. Each crystal was relaxed beforehand in r²SCAN+rVV10 in VASP. The learned potential PET-MAD ranked its faces and endings, and with D3 chose the arrangement, and but for magnetic metals and some other magnets set the film's thinning and inner displacements and each slab's far face, which DFT holds as they are. r²SCAN+rVV10 in our DFT code (PAW, 480 eV, dipole correction) relaxed up to 6 Å on each side of the interface, and the same atoms of each slab alone, for up to three pairs of endings. The values are those of the pair with the highest work of separation less the cost of its two cuts, which is the potential's less what the bare slabs gain in DFT. Band edges are those of the unstrained bulk crystals in HSE06, plus any spin–orbit shift from r²SCAN in VASP, lined up by the atoms' potentials in each slab's middle, and followed to the interface along any field there.", "check_against_measurements": {"summary": "The valence offsets were compared with published measurements on 103 pairs, whatever face was measured, and the conduction offsets on 40, many of them derived from measured gaps. They were 0.91 and 0.93 eV off (root mean square). Half of the valence offsets were within 0.38 eV, but 19 missed by over 1 eV, and the worst by 3.9 eV. Sorted afterwards, those with a face that is said to be made neutral by a partly filled plane, or with a warning of a field, did no better than predicting no change, and those with a gap of over 6 eV were about 1.2 eV off. The work and the dipole are unchecked. About a fifth of the library was added after this comparison: most of its magnets, ordered alloys and semimetals, every crystal of over 24 atoms, and those with Pr, Nd or a noble gas.", "properties": {"valence offset": {"bar": "missed, with a mean error in a change of 0.92 eV, against a bar of 0.35 and 1.76 for predicting no change", "least_change_taken_as_resolved": "0.95 eV"}, "conduction offset": {"bar": "missed, with a mean error in a change of 0.70 eV, against a bar of 0.35 and 1.42 for predicting no change", "least_change_taken_as_resolved": "0.95 eV"}}}, "known_limit": "Our DFT code often warns that a k-mesh, which is shifted off Γ, lacks the crystal's symmetry. For 107 bulk crystals with that warning, the HSE06 gaps were within 0.1 eV of VASP's. Its effect on the slabs is untested.", "warnings": ["Nothing tests how far the two crystals would react in time, or whether this interface could be grown. Other faces, endings or oxygen contents can give very different values."], "substrate": {"formula": "Ba2HfS4", "space_group": "I4/mmm", "lattice_lengths_A": [4.922, 4.922, 15.737], "face": "(001)", "cells_in_the_ending": 1, "outer_planes_before_relaxing": "S, Ba at 0.3 Å, HfS₂ at 2.6 Å", "on_the_relaxed_bare_face": "each element's outermost atom lies at a depth of 0.0 Å for S, 0.4 Å for Ba and 2.5 Å for Hf", "hse06_gap_eV": 1.62, "r2scan_rvv10_gap_without_spin_orbit_coupling_eV": 1.15, "spin_orbit_coupling_included": true, "bare_ionisation_energy_eV": 4.91, "bare_electron_affinity_eV": 3.28}, "film": {"formula": "Na2HgO2", "space_group": "I4/mmm", "lattice_lengths_A": [3.349, 3.349, 13.312], "face": "(001)", "cells_in_the_ending": 1, "outer_planes_before_relaxing": "Na, O at 0.4 Å, Hg at 2.4 Å", "on_the_relaxed_bare_face": "each element's outermost atom lies at a depth of 0.0 Å for Na, 0.3 Å for O and 2.3 Å for Hg", "note": "The lattice lengths are the unstrained crystal's, and the bare levels the strained film's.", "hse06_gap_eV": 2.79, "r2scan_rvv10_gap_without_spin_orbit_coupling_eV": 1.97, "spin_orbit_coupling_included": true, "bare_ionisation_energy_eV": 4.74, "bare_electron_affinity_eV": 1.94}, "fit": "2 cells of Na₂HgO₂(001) on 1 of Ba₂HfS₄(001), with [110] along [010], in 24.2 Å² and 51 atoms; the film is strained by +3.9% and +3.9% in the plane and −0.8% along its normal", "values": {"valence_offset_eV": -0.96, "conduction_offset_eV": 0.21, "work_of_separation_J_per_m2": 0.52, "shortest_distance_across_A": 2.71, "interface_dipole_eV": -1.13, "alignment": "straddling (type I), with the lower conduction edge in Ba₂HfS₄ and the higher valence edge in Ba₂HfS₄"}, "standard_errors": {}, "definitions": {"valence_offset_eV": "The film's valence edge less the substrate's.", "conduction_offset_eV": "The film's conduction edge less the substrate's.", "work_of_separation_J_per_m2": "The energy to part the interface into two relaxed slabs, with the film still strained.", "shortest_distance_across_A": "The shortest distance between an atom of the substrate and one of the film.", "interface_dipole_eV": "How far joining raises the film's levels against the substrate's, from where a common vacuum level puts them."}, "search": ["the learned potential PET-MAD, with D3's dispersion, relaxed 32 placings, and has a work of separation of 0.62 J/m² for this one", "Ba₂HfS₄ ends, before relaxing and in one cell of its face, in S, Ba at 0.3 Å, HfS₂ at 2.6 Å", "Na₂HgO₂ ends, before relaxing and in one cell of its face, in Na, O at 0.4 Å, Hg at 2.4 Å"], "other_endings": [], "bonding": "shortest distance across 2.71 Å (O–Ba, the film's atom first); contacts within 1.17 times their covalent radii and 0.7 Å of both atoms' shortest: O–Ba 4.1 per nm² at 2.71 Å", "structure": {"cell_A": [[4.922, 0.0, 0.0], [0.0, 4.922, 0.0], [0.0, 0.0, 56.0]], "symbols": "S Ba Hf S S Ba S S Ba Hf S S Ba S S Ba Hf S S Ba S Na O Hg O Na Na O Hg O Na Na O Hg O Na Na O Hg O Na Na O Hg O Na Na O Hg O Na", "substrate_atoms": 21, "positions_from_the_learned_potential_A": [[4.92, 4.92, 7.5], [2.46, 2.46, 7.92], [0.0, 4.92, 10.02], [2.46, 4.92, 10.06], [0.0, 2.46, 10.06], [2.46, 2.46, 12.29], [4.92, 4.92, 12.61], [2.46, 2.46, 15.37], [4.92, 4.92, 15.68], [2.46, 2.46, 17.92], [4.92, 2.46, 17.92], [2.46, 4.92, 17.92], [0.0, 0.0, 20.16], [2.46, 2.46, 20.48], [4.92, 4.92, 23.23], [2.46, 2.46, 23.55], [0.0, 0.01, 25.81], [2.46, 0.02, 25.79], [0.02, 2.47, 25.79], [2.52, 2.53, 28.0], [4.89, 4.89, 28.34], [0.17, 2.69, 48.5], [0.17, 0.23, 48.21], [0.16, 0.22, 46.23], [0.16, 0.23, 44.25], [0.16, 2.69, 43.9], [0.16, 0.23, 41.98], [0.16, 2.69, 41.63], [0.16, 2.69, 39.64], [0.16, 2.69, 37.65], [0.16, 0.23, 37.3], [0.16, 2.68, 35.35], [0.15, 0.22, 35.16], [0.21, 0.23, 33.2], [0.26, 0.25, 31.24], [0.18, 2.76, 30.67], [2.63, 0.23, 48.5], [2.63, 2.69, 48.21], [2.62, 2.69, 46.23], [2.62, 2.69, 44.25], [2.62, 0.23, 43.9], [2.62, 2.69, 41.98], [2.62, 0.23, 41.63], [2.62, 0.22, 39.64], [2.62, 0.23, 37.65], [2.62, 2.69, 37.3], [2.63, 0.23, 35.35], [2.62, 2.67, 34.72], [2.63, 2.66, 32.74], [2.65, 2.66, 30.7], [2.75, 0.18, 30.67]], "relaxed_positions_A": [[4.92, 4.92, 7.5], [2.46, 2.46, 7.92], [0.0, 4.92, 10.02], [2.46, 4.92, 10.06], [0.0, 2.46, 10.06], [2.46, 2.46, 12.29], [4.92, 4.92, 12.61], [2.46, 2.46, 15.37], [4.92, 4.92, 15.68], [2.46, 2.46, 17.92], [4.92, 2.46, 17.92], [2.46, 4.92, 17.92], [0.0, 0.0, 20.16], [2.46, 2.46, 20.48], [4.92, 4.92, 23.23], [2.46, 2.46, 23.55], [0.01, 0.02, 25.8], [2.47, 0.02, 25.79], [0.02, 2.47, 25.79], [2.52, 2.53, 28.01], [4.91, 4.91, 28.35], [0.17, 2.67, 48.55], [0.17, 0.21, 48.26], [0.16, 0.21, 46.27], [0.16, 0.21, 44.3], [0.16, 2.67, 43.95], [0.16, 0.21, 42.03], [0.16, 2.67, 41.68], [0.16, 2.67, 39.69], [0.16, 2.67, 37.7], [0.16, 0.21, 37.34], [0.16, 2.67, 35.37], [0.16, 0.21, 35.21], [0.19, 0.22, 33.25], [0.22, 0.23, 31.3], [0.16, 2.74, 30.67], [2.63, 0.21, 48.55], [2.64, 2.67, 48.26], [2.62, 2.67, 46.27], [2.62, 2.67, 44.3], [2.62, 0.21, 43.95], [2.62, 2.67, 42.03], [2.62, 0.21, 41.68], [2.62, 0.21, 39.69], [2.62, 0.21, 37.7], [2.62, 2.67, 37.34], [2.63, 0.21, 35.37], [2.62, 2.67, 34.74], [2.62, 2.65, 32.75], [2.63, 2.64, 30.72], [2.72, 0.18, 30.68]], "largest_force_eV_per_A": 0.073}, "notes_on_the_results": {"warnings": ["In the slab of Na₂HgO₂, the elements' potentials have shifted from the bulk's by amounts that differ by 0.31 eV, and their mean places its edges."]}, "run_times": ["structure search with the learned potential PET-MAD and D3 (51 atoms): 97 s on 16 vCPUs (AMD EPYC).", "r²SCAN+rVV10 potentials and edges of a bulk crystal in our DFT code, 2 runs (5 to 7 atoms): 4 to 10 s each on 16 vCPUs (AMD EPYC).", "HSE06 band edges of a bulk crystal in our DFT code, 2 runs (5 to 7 atoms): 7 to 9 s each on 16 vCPUs (AMD EPYC).", "r²SCAN+rVV10 relaxation of a slab in our DFT code, 3 runs (21 to 51 atoms): 29 to 112 s each on 16 vCPUs (Intel Xeon).", "r²SCAN+rVV10 single point of a slab in our DFT code, 3 runs (21 to 51 atoms): 22 to 77 s each on 16 vCPUs (Intel Xeon)."]}